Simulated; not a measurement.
{"material": "amorphous Si₅₆Al₃₂Sr₁₂ oxide", "family": "silicate, aluminate and oxynitride glasses", "design": {"Al": 32, "Mg": 0, "Sr": 12, "La": 0, "Y": 0, "Sc": 0, "Ta": 0, "Ti": 0, "nitrogen": 0}, "nominal_atomic_percent": {"Si": 20.59, "Al": 11.77, "Sr": 4.41, "O": 63.23}, "method": "One small cell of this glass, which a learned potential quenched from the melt. r²SCAN in the DFT code relaxed the atoms without spin, in a cell whose volume the potential had set, and HSE06 was run on the result. A gap lies between a cell's highest filled and lowest empty levels at Γ, so tail and defect states count. The formation energy is from the elements' crystals and O₂ and N₂ molecules, with no correction. The quench is many orders of magnitude faster than any real melt's, and the glass has no hydrogen or pores, so a deposited film may be denser or lighter. This composition may crystallise or unmix when it is really melted.", "check_against_measurements": "None of these values has been checked against measurements.", "atoms_in_the_cell": {"Al": 10, "O": 52, "Si": 17, "Sr": 3}, "shows_crystalline_order": false, "formation_energy_ev_per_atom": -3.039, "r2scan_gap_ev": 4.832, "hse06_gap_ev": 5.903, "relaxation": {"converged": true, "steps": 12, "energy_change_ev": -0.139, "largest_force_left_ev_per_angstrom": 0.011}, "structure_from_the_learned_potential": {"cubic_cell_side_angstrom": 10.518, "positions_angstrom": {"Al": [[4.413, 3.248, 7.839], [7.067, 9.688, 4.095], [2.211, 1.312, 4.024], [1.637, 2.572, 6.798], [6.84, 0.988, 1.632], [9.607, 1.728, 8.564], [3.8, 5.795, 9.549], [6.939, 2.347, 9.207], [1.553, 2.118, 9.994], [6.874, 5.452, 9.531]], "O": [[3.254, 2.149, 7.169], [6.571, 3.815, 10.14], [0.765, 6.85, 6.823], [6.854, 8.925, 9.669], [7.428, 10.163, 2.483], [1.894, 5.182, 2.634], [1.53, 4.301, 6.93], [3.927, 4.105, 9.283], [4.111, 7.004, 5.501], [1.667, 10.399, 3.186], [3.295, 6.075, 0.656], [9.419, 9.327, 10.149], [8.08, 0.847, 9.317], [8.222, 6.313, 10.164], [3.247, 6.596, 8.136], [2.713, 8.725, 6.846], [9.615, 4.441, 0.656], [3.705, 9.921, 1.541], [8.463, 3.105, 8.309], [3.827, 0.935, 4.592], [5.7, 2.041, 8.076], [1.214, 9.412, 0.786], [10.512, 5.363, 8.897], [0.853, 2.024, 8.342], [8.397, 9.254, 7.686], [5.54, 1.708, 2.561], [4.99, 4.461, 6.733], [6.216, 5.65, 4.686], [4.334, 9.337, 9.624], [1.861, 3.439, 0.601], [0.027, 3.019, 2.462], [6.046, 8.261, 4.197], [5.465, 6.675, 9.662], [5.228, 8.242, 7.549], [9.58, 4.817, 6.534], [2.318, 7.843, 2.519], [0.228, 9.354, 6.454], [3.036, 1.154, 10.202], [4.376, 6.351, 3.006], [5.295, 3.176, 4.492], [0.1, 7.029, 0.354], [10.262, 1.958, 10.447], [7.297, 5.407, 7.839], [8.566, 9.831, 5.049], [1.101, 1.899, 5.254], [7.445, 3.641, 5.852], [2.594, 2.655, 2.933], [5.661, 0.868, 0.216], [1.013, 8.554, 8.857], [9.361, 1.017, 6.917], [6.311, 0.644, 4.881], [8.166, 2.215, 1.544]], "Si": [[0.31, 8.545, 10.313], [1.567, 3.637, 2.19], [2.954, 6.388, 2.192], [3.837, 7.511, 6.982], [8.173, 9.708, 9.229], [0.411, 5.349, 7.316], [4.188, 0.097, 0.149], [5.489, 8.265, 9.177], [5.936, 4.263, 5.476], [9.251, 9.968, 6.487], [2.224, 9.409, 2.065], [5.218, 1.596, 4.121], [5.223, 6.891, 4.306], [1.162, 8.348, 7.268], [9.725, 5.791, 10.268], [9.564, 2.887, 1.108], [8.198, 4.287, 7.168]], "Sr": [[9.211, 1.955, 4.556], [4.538, 0.193, 6.877], [4.439, 3.279, 1.001]]}}, "structure_relaxed_by_dft": {"cubic_cell_side_angstrom": 10.518, "positions_angstrom": {"Al": [[4.431, 3.267, 7.877], [7.071, 9.634, 4.112], [2.208, 1.319, 4.001], [1.685, 2.619, 6.755], [6.846, 0.998, 1.677], [9.647, 1.75, 8.522], [3.768, 5.799, 9.558], [7.0, 2.396, 9.144], [1.586, 2.126, 9.944], [6.912, 5.481, 9.48]], "O": [[3.296, 2.188, 7.133], [6.596, 3.844, 10.083], [0.739, 6.857, 6.786], [6.823, 8.969, 9.649], [7.465, 10.202, 2.539], [1.874, 5.177, 2.586], [1.62, 4.347, 6.974], [3.915, 4.105, 9.325], [4.122, 7.005, 5.518], [1.536, 10.44, 3.18], [3.25, 6.183, 0.636], [9.385, 9.303, 10.182], [8.087, 0.853, 9.281], [8.231, 6.344, 10.172], [3.225, 6.594, 8.138], [2.699, 8.719, 6.851], [9.616, 4.428, 0.6], [3.617, 9.979, 1.625], [8.496, 3.115, 8.27], [3.806, 0.851, 4.53], [5.692, 2.031, 8.12], [1.193, 9.42, 0.766], [10.481, 5.393, 8.859], [0.888, 2.041, 8.286], [8.439, 9.236, 7.697], [5.653, 1.834, 2.662], [5.075, 4.532, 6.865], [6.128, 5.557, 4.63], [4.305, 9.272, 9.743], [1.886, 3.432, 0.567], [0.04, 2.989, 2.409], [6.075, 8.187, 4.168], [5.469, 6.658, 9.642], [5.19, 8.271, 7.58], [9.67, 4.737, 6.481], [2.239, 7.867, 2.551], [0.251, 9.386, 6.441], [3.047, 1.132, 10.167], [4.306, 6.371, 3.005], [5.192, 3.045, 4.78], [0.111, 7.011, 0.358], [10.285, 1.959, 10.39], [7.42, 5.452, 7.812], [8.576, 9.797, 5.056], [1.115, 1.947, 5.23], [7.456, 3.655, 5.851], [2.607, 2.658, 2.904], [5.604, 0.84, 0.342], [0.959, 8.529, 8.846], [9.366, 1.009, 6.893], [6.27, 0.543, 4.921], [8.178, 2.207, 1.466]], "Si": [[0.285, 8.525, 10.316], [1.576, 3.629, 2.148], [2.889, 6.426, 2.183], [3.822, 7.513, 6.992], [8.175, 9.71, 9.22], [0.444, 5.351, 7.299], [4.148, 0.07, 0.215], [5.464, 8.261, 9.203], [5.92, 4.244, 5.553], [9.26, 9.956, 6.487], [2.134, 9.428, 2.097], [5.222, 1.549, 4.181], [5.198, 6.853, 4.296], [1.148, 8.342, 7.255], [9.723, 5.798, 10.249], [9.577, 2.879, 1.056], [8.259, 4.31, 7.122]], "Sr": [[9.236, 1.867, 4.495], [4.546, 0.217, 6.878], [4.498, 3.273, 1.015]]}}, "run_times": ["a learned potential's quench at 7 K/ps in LAMMPS, 4 melts to a run, 4 runs (397 to 400 atoms): 3,598 to 3,766 s each on 4 vCPUs (AMD EPYC).", "a learned potential's quench of 6 small cells in LAMMPS (82 atoms): 217 s on 4 vCPUs (AMD EPYC).", "r²SCAN relaxation, 6 runs (79 to 84 atoms): 19 to 105 s each on 16 vCPUs (AMD EPYC).", "r²SCAN single point, 6 runs (79 to 84 atoms): 8 to 12 s each on 16 vCPUs (AMD EPYC).", "HSE06 single point, 6 runs (79 to 84 atoms): 17 to 25 s each on 16 vCPUs (AMD EPYC)."]}